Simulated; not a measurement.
{"material": "amorphous Si₂₀Ge₈Te₇₂", "family": "chalcogenide glasses", "design": {"Ge": 8, "As": 0, "Sb": 0, "Si": 20, "Ga": 0, "chalcogens": {"Te": 100}}, "nominal_atomic_percent": {"Si": 20, "Ge": 8, "Te": 72.0}, "method": "One small cell of this glass, which a learned potential quenched from the melt. r²SCAN-D3 in the DFT code relaxed the atoms without spin, in a cell whose volume the potential had set, and HSE06 was run on the result. A gap lies between a cell's highest filled and lowest empty levels at Γ. The gap without tail states leaves about four orbitals per hundred atoms out of each band. The formation energy is from the elements' crystals, with no correction. The quench is many orders of magnitude faster than any real melt's, and the glass has no hydrogen or pores, so a deposited film may be denser or lighter. This composition may crystallise or unmix when it is really melted. In tests r²SCAN-D3 lowered the potential's resting cells by 20 to 75 meV/atom, so the potential's structures are approximate.", "check_against_measurements": "None of these values has been checked against measurements.", "atoms_in_the_cell": {"Ge": 7, "Si": 16, "Te": 58}, "shows_crystalline_order": false, "formation_energy_ev_per_atom": 0.054, "r2scan_gap_ev": 0.189, "r2scan_gap_without_tail_states_ev": 1.032, "hse06_gap_ev": 0.324, "hse06_gap_without_tail_states_ev": 1.378, "relaxation": {"converged": true, "steps": 39, "energy_change_ev": -3.226, "largest_force_left_ev_per_angstrom": 0.05}, "structure_from_the_learned_potential": {"cubic_cell_side_angstrom": 14.354, "positions_angstrom": {"Ge": [[4.281, 7.948, 5.538], [11.768, 14.198, 9.075], [11.898, 10.813, 7.067], [13.748, 6.889, 3.536], [8.033, 1.408, 8.45], [0.784, 4.948, 12.86], [4.98, 1.945, 11.006]], "Si": [[2.242, 9.587, 3.728], [4.629, 5.818, 12.988], [0.031, 9.046, 4.424], [6.868, 3.029, 0.073], [2.684, 12.849, 11.174], [12.644, 3.973, 4.74], [6.365, 5.298, 6.887], [8.554, 9.772, 9.629], [7.815, 3.774, 5.884], [0.358, 12.378, 3.108], [13.331, 3.689, 9.719], [9.306, 10.243, 12.826], [11.74, 2.713, 6.511], [12.229, 2.914, 11.69], [12.007, 7.852, 14.105], [8.786, 10.887, 2.214]], "Te": [[8.723, 8.12, 11.574], [0.726, 9.643, 12.417], [4.453, 5.755, 10.444], [10.853, 0.828, 5.088], [7.054, 5.325, 9.326], [7.076, 5.233, 13.223], [12.96, 11.913, 9.289], [13.92, 2.632, 13.511], [11.404, 6.142, 4.424], [10.107, 8.895, 7.869], [8.334, 4.404, 3.497], [5.638, 1.04, 13.468], [9.773, 8.687, 2.95], [8.137, 0.237, 1.995], [9.651, 13.7, 7.556], [13.878, 14.102, 1.496], [7.432, 10.739, 0.112], [2.684, 11.786, 8.882], [2.829, 0.674, 4.242], [2.286, 11.278, 1.887], [9.793, 4.003, 7.577], [12.414, 5.618, 8.498], [0.535, 12.398, 12.428], [6.842, 7.528, 5.8], [5.996, 13.24, 3.348], [11.916, 2.419, 2.918], [3.616, 10.466, 5.664], [12.817, 10.734, 3.373], [14.023, 9.031, 6.877], [1.328, 4.423, 10.236], [2.45, 0.982, 11.061], [0.85, 13.44, 5.335], [10.578, 4.621, 12.573], [11.66, 10.343, 13.737], [7.378, 11.111, 4.31], [5.946, 3.461, 2.42], [14.166, 7.287, 0.96], [4.631, 11.996, 12.541], [10.334, 12.88, 2.105], [13.535, 1.696, 8.069], [9.187, 11.892, 10.892], [1.604, 9.156, 9.885], [6.06, 14.088, 9.655], [9.889, 6.943, 0.773], [6.707, 1.565, 6.096], [4.124, 8.08, 13.945], [4.963, 9.417, 11.474], [4.002, 4.444, 6.555], [9.304, 2.347, 0.061], [0.639, 4.776, 4.474], [6.208, 10.0, 8.782], [3.409, 7.447, 3.101], [4.251, 13.908, 7.555], [3.145, 4.164, 14.119], [2.804, 6.805, 7.368], [1.765, 1.378, 1.776], [12.45, 6.699, 11.856], [11.004, 0.718, 11.412]]}}, "structure_relaxed_by_dft": {"cubic_cell_side_angstrom": 14.354, "positions_angstrom": {"Ge": [[4.273, 7.921, 5.707], [11.802, 14.169, 9.287], [11.929, 11.088, 6.928], [13.569, 7.086, 3.424], [7.934, 1.248, 8.728], [0.974, 5.339, 12.521], [4.024, 2.407, 11.84]], "Si": [[2.324, 9.515, 3.759], [4.785, 5.79, 12.926], [0.022, 9.191, 4.401], [6.907, 2.825, 0.321], [2.12, 12.872, 11.597], [12.711, 3.972, 4.471], [6.235, 5.029, 7.139], [8.599, 10.248, 9.583], [7.728, 3.594, 6.025], [0.76, 12.403, 2.814], [13.638, 3.542, 9.58], [8.939, 10.181, 12.912], [11.893, 3.039, 6.483], [12.309, 3.191, 11.534], [11.981, 7.815, 13.842], [8.859, 10.688, 2.203]], "Te": [[8.194, 8.38, 11.304], [0.672, 9.256, 12.23], [4.514, 6.08, 10.387], [10.839, 0.91, 5.029], [6.758, 4.634, 9.604], [7.126, 5.017, 13.417], [12.951, 11.859, 9.371], [13.662, 3.502, 13.618], [11.355, 6.089, 4.486], [10.283, 9.198, 8.096], [8.073, 4.383, 3.663], [5.658, 0.944, 13.549], [10.203, 8.589, 2.643], [7.854, 0.098, 2.259], [9.732, 13.821, 7.763], [0.049, 14.309, 1.331], [7.181, 10.244, 0.391], [1.721, 12.97, 9.082], [3.633, 0.582, 3.746], [2.531, 10.975, 1.743], [9.789, 4.156, 7.402], [12.994, 5.236, 7.907], [0.115, 11.964, 12.824], [6.691, 7.443, 6.515], [6.173, 12.794, 3.964], [11.988, 2.163, 2.847], [3.558, 10.416, 5.796], [13.049, 11.041, 3.282], [13.903, 9.171, 6.851], [1.643, 4.011, 10.189], [1.784, 0.916, 12.322], [1.656, 13.396, 4.951], [10.495, 4.964, 11.498], [11.384, 10.293, 13.614], [8.062, 10.811, 4.563], [5.774, 3.239, 2.58], [14.094, 7.429, 0.824], [4.253, 11.861, 12.443], [10.046, 12.862, 1.599], [13.449, 1.514, 7.958], [9.013, 12.128, 11.258], [2.038, 9.073, 9.894], [6.213, 13.532, 9.674], [9.918, 6.835, 0.528], [6.706, 1.337, 6.326], [4.097, 8.117, 13.627], [4.645, 9.261, 11.103], [3.942, 4.217, 6.431], [9.344, 2.337, 0.577], [0.621, 4.903, 3.902], [6.459, 11.02, 8.339], [3.626, 7.409, 3.196], [3.933, 0.352, 8.641], [3.169, 4.146, 13.924], [2.635, 6.528, 7.143], [2.76, 0.518, 0.802], [12.395, 6.982, 11.443], [11.248, 0.882, 11.618]]}}, "run_times": ["a learned potential's quench at 0.5 K/ps in LAMMPS, 4 melts to a run, 4 runs (400 atoms): 3,662 to 5,828 s each on 4 vCPUs (AMD EPYC, Intel Xeon).", "a learned potential's quench of 6 small cells in LAMMPS (79 atoms): 220 s on 4 vCPUs (AMD EPYC).", "r²SCAN-D3 relaxation, 6 runs (79 to 81 atoms): 145 to 619 s each on 16 vCPUs (AMD EPYC, Intel Xeon).", "r²SCAN-D3 single point, 6 runs (79 to 81 atoms): 13 to 32 s each on 16 vCPUs (AMD EPYC, Intel Xeon).", "HSE06 single point, 6 runs (79 to 81 atoms): 28 to 54 s each on 16 vCPUs (AMD EPYC, Intel Xeon)."]}